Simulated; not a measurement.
{"material": "R-3 CaSnO₃(01-12) on C2/m Al₂O₃(100)", "family": "junctions of semiconductors and insulators", "design": {"substrate": "Al2O3 C2/m", "film": "CaSnO3 R-3", "fit": 1}, "method": "One abrupt interface between two stoichiometric slabs in vacuum, at 0 K, with the film strained to the substrate. Indices are on the axes of each space group's standard setting. Each crystal was relaxed beforehand in r²SCAN+rVV10 in VASP. The learned potential PET-MAD ranked its faces and endings, and with D3 chose the arrangement, and but for magnetic metals and some other magnets set the film's thinning and inner displacements and each slab's far face, which DFT holds as they are. r²SCAN+rVV10 in our DFT code (PAW, 480 eV, dipole correction) relaxed up to 6 Å on each side of the interface, and the same atoms of each slab alone, for up to three pairs of endings. The values are those of the pair with the highest work of separation less the cost of its two cuts, which is the potential's less what the bare slabs gain in DFT. Band edges are those of the unstrained bulk crystals in HSE06, plus any spin–orbit shift from r²SCAN in VASP, lined up by the atoms' potentials in each slab's middle, and followed to the interface along any field there.", "check_against_measurements": {"summary": "The valence offsets were compared with published measurements on 103 pairs, whatever face was measured, and the conduction offsets on 40, many of them derived from measured gaps. They were 0.91 and 0.93 eV off (root mean square). Half of the valence offsets were within 0.38 eV, but 19 missed by over 1 eV, and the worst by 3.9 eV. Sorted afterwards, those with a face that is said to be made neutral by a partly filled plane, or with a warning of a field, did no better than predicting no change, and those with a gap of over 6 eV were about 1.2 eV off. The work and the dipole are unchecked. About a fifth of the library was added after this comparison: most of its magnets, ordered alloys and semimetals, every crystal of over 24 atoms, and those with Pr, Nd or a noble gas.", "properties": {"valence offset": {"bar": "missed, with a mean error in a change of 0.92 eV, against a bar of 0.35 and 1.76 for predicting no change", "least_change_taken_as_resolved": "0.95 eV"}, "conduction offset": {"bar": "missed, with a mean error in a change of 0.70 eV, against a bar of 0.35 and 1.42 for predicting no change", "least_change_taken_as_resolved": "0.95 eV"}}}, "known_limit": "Our DFT code often warns that a k-mesh, which is shifted off Γ, lacks the crystal's symmetry. For 107 bulk crystals with that warning, the HSE06 gaps were within 0.1 eV of VASP's. Its effect on the slabs is untested.", "warnings": ["Nothing tests how far the two crystals would react in time, or whether this interface could be grown. Other faces, endings or oxygen contents can give very different values."], "substrate": {"formula": "Al2O3", "space_group": "C2/m", "lattice_lengths_A": [11.754, 2.903, 5.61], "face": "(100)", "cells_in_the_ending": 1, "outer_planes_before_relaxing": "AlO₂, Al at 0.9 Å, O₂ at 2.0 Å", "on_the_relaxed_bare_face": "each element's outermost atom lies at a depth of 0.0 Å for O and 0.3 Å for Al", "hse06_gap_eV": 6.64, "r2scan_rvv10_gap_without_spin_orbit_coupling_eV": 5.57, "spin_orbit_coupling_included": false, "bare_ionisation_energy_eV": 7.94, "bare_electron_affinity_eV": 1.3}, "film": {"formula": "CaSnO3", "space_group": "R-3", "lattice_lengths_A": [5.504, 5.504, 15.254], "face": "(01-12)", "cells_in_the_ending": 1, "outer_planes_before_relaxing": "O₂, CaSn at 0.5 Å, O₂ at 1.3 Å, CaSnO at 2.2 Å", "on_the_relaxed_bare_face": "each element's outermost atom lies at a depth of 0.0 Å for O, 0.3 Å for Ca and 0.7 Å for Sn", "note": "The lattice lengths are the unstrained crystal's, and the bare levels the strained film's.", "hse06_gap_eV": 4.8, "r2scan_rvv10_gap_without_spin_orbit_coupling_eV": 3.74, "spin_orbit_coupling_included": true, "bare_ionisation_energy_eV": 6.99, "bare_electron_affinity_eV": 2.19}, "fit": "1 cell of CaSnO₃(01-12) on 2 of Al₂O₃(100), with [2-1-10] along [001], in 32.6 Å² and 130 atoms; the film is strained by +1.9% and −3.2% in the plane and +0.5% along its normal", "values": {"valence_offset_eV": -0.43, "conduction_offset_eV": -2.26, "work_of_separation_J_per_m2": 1.56, "shortest_distance_across_A": 1.89, "interface_dipole_eV": -1.37, "alignment": "staggered (type II), with the lower conduction edge in CaSnO₃ and the higher valence edge in Al₂O₃"}, "standard_errors": {}, "definitions": {"valence_offset_eV": "The film's valence edge less the substrate's.", "conduction_offset_eV": "The film's conduction edge less the substrate's.", "work_of_separation_J_per_m2": "The energy to part the interface into two relaxed slabs, with the film still strained.", "shortest_distance_across_A": "The shortest distance between an atom of the substrate and one of the film.", "interface_dipole_eV": "How far joining raises the film's levels against the substrate's, from where a common vacuum level puts them."}, "search": ["the learned potential PET-MAD, with D3's dispersion, relaxed 32 placings, and has a work of separation of 1.57 J/m² for this one", "Al₂O₃ ends, before relaxing and in one cell of its face, in AlO₂, Al at 0.9 Å, O₂ at 2.0 Å", "CaSnO₃ ends, before relaxing and in one cell of its face, in O₂, CaSn at 0.5 Å, O₂ at 1.3 Å, CaSnO at 2.2 Å"], "other_endings": [], "bonding": "shortest distance across 1.89 Å (O–Al, the film's atom first); contacts within 1.17 times their covalent radii and 0.7 Å of both atoms' shortest: O–Al 6.1 per nm² at 1.89–2.02 Å, Sn–O 3.1 per nm² at 2.17 Å, Ca–O 3.1 per nm² at 2.27 Å", "structure": {"cell_A": [[0.0, 5.61, 0.0], [-5.806, 0.0, 0.0], [0.0, 0.0, 56.0]], "symbols": "O O Al Al O O Al Al O O O O Al Al O O Al Al O O O O Al Al O O Al Al O O O O Al Al O O Al Al O O O O Al Al O O Al Al O O O O Al Al O O Al Al O O O O Al Al O O Al Al O O O O Al Al O O Al Al O O O O Ca Sn O O Sn Ca O O O O Ca Sn O O Sn Ca O O O O Ca Sn O O Sn Ca O O O O Ca Sn O O Sn Ca O O O O Ca Sn O O Sn Ca O O", "substrate_atoms": 80, "positions_from_the_learned_potential_A": [[-1.45, 1.14, 7.24], [-1.45, 4.31, 7.26], [-2.9, 5.53, 7.5], [-1.45, 2.72, 8.07], [-2.9, 2.7, 9.09], [-2.9, 5.56, 9.31], [-1.45, 5.52, 10.28], [-2.9, 2.8, 10.97], [-1.45, 3.97, 11.06], [-1.45, 1.45, 11.17], [-2.9, 2.64, 12.92], [-0.0, 0.11, 13.05], [-1.45, 1.28, 13.09], [-2.9, 4.16, 13.86], [-1.45, 4.11, 14.84], [-1.45, 1.41, 14.95], [-2.9, 1.36, 15.93], [-1.45, 4.23, 16.7], [-2.9, 5.41, 16.74], [-0.0, 2.88, 16.87], [-1.45, 4.06, 18.62], [-1.45, 1.53, 18.75], [-2.9, 2.71, 18.79], [-1.45, 5.59, 19.56], [-2.9, 5.54, 20.54], [-2.9, 2.83, 20.65], [-1.45, 2.78, 21.63], [-2.9, 0.05, 22.4], [-1.45, 1.23, 22.44], [-1.45, 4.31, 22.57], [-2.9, 5.49, 24.32], [-0.0, 2.95, 24.46], [-1.46, 4.13, 24.48], [-2.9, 1.4, 25.28], [-1.46, 1.34, 26.27], [-1.47, 4.27, 26.34], [-5.8, 4.28, 27.26], [-1.42, 1.36, 28.17], [-0.02, 2.75, 28.16], [-5.76, 0.16, 28.18], [-4.35, 1.14, 7.24], [-4.35, 4.31, 7.26], [-5.81, 5.53, 7.5], [-4.35, 2.72, 8.07], [-5.81, 2.7, 9.09], [-5.8, 5.56, 9.31], [-4.35, 5.52, 10.28], [-5.8, 2.8, 10.97], [-4.35, 3.97, 11.06], [-4.35, 1.45, 11.17], [-5.81, 2.64, 12.92], [-2.9, 0.11, 13.05], [-4.35, 1.28, 13.09], [0.0, 4.16, 13.86], [-4.35, 4.11, 14.84], [-4.35, 1.41, 14.95], [0.0, 1.36, 15.93], [-4.35, 4.23, 16.7], [0.0, 5.41, 16.74], [-2.9, 2.88, 16.87], [-4.35, 4.06, 18.62], [-4.35, 1.53, 18.75], [0.0, 2.71, 18.79], [-4.35, 5.59, 19.56], [0.0, 5.54, 20.54], [0.0, 2.83, 20.65], [-4.35, 2.78, 21.63], [0.0, 0.05, 22.4], [-4.35, 1.23, 22.44], [-4.35, 4.31, 22.57], [-5.8, 5.49, 24.33], [-2.9, 2.94, 24.43], [-4.35, 4.12, 24.48], [-5.8, 1.4, 25.29], [-4.34, 1.37, 26.27], [-4.33, 4.24, 26.32], [-2.91, 4.15, 27.33], [-4.39, 1.5, 28.17], [-2.86, 2.6, 28.15], [-2.99, 0.0, 28.39], [-3.55, 2.54, 48.76], [-0.74, 1.43, 48.47], [-4.45, 0.5, 48.5], [-1.79, 3.12, 48.11], [-0.24, 4.37, 47.7], [-2.82, 4.87, 47.41], [-1.25, 0.38, 46.72], [-4.42, 3.18, 46.6], [-2.15, 2.2, 46.29], [-5.12, 1.01, 46.16], [-1.19, 5.27, 44.78], [-4.19, 4.11, 44.49], [-1.98, 3.18, 44.3], [-5.08, 0.34, 44.22], [-3.56, 1.52, 43.53], [-0.35, 1.97, 43.32], [-4.62, 3.15, 42.65], [-1.93, 0.33, 42.5], [-5.52, 4.98, 42.36], [-2.7, 3.82, 42.09], [-4.57, 2.47, 40.7], [-1.75, 1.31, 40.43], [-5.34, 0.35, 40.29], [-2.65, 3.14, 40.15], [-1.11, 4.32, 39.47], [-3.71, 4.78, 39.26], [-2.17, 0.34, 38.59], [-5.29, 3.13, 38.44], [-3.08, 2.17, 38.3], [-0.25, 1.01, 38.03], [-2.12, 5.28, 36.64], [-5.11, 4.12, 36.37], [-2.89, 3.16, 36.23], [-0.2, 0.34, 36.09], [-4.47, 1.52, 35.41], [-1.27, 1.97, 35.2], [-5.54, 3.15, 34.54], [-2.84, 0.3, 34.43], [-0.62, 4.99, 34.22], [-3.61, 3.79, 33.97], [-5.51, 2.46, 32.61], [-2.75, 1.24, 32.39], [-0.41, 0.38, 32.11], [-3.58, 3.05, 32.05], [-2.04, 4.25, 31.36], [-4.61, 4.63, 31.14], [-3.08, 0.24, 30.55], [-0.37, 3.16, 30.36], [-4.32, 1.76, 30.17], [-1.4, 1.21, 30.05]], "relaxed_positions_A": [[-1.45, 1.14, 7.24], [-1.45, 4.31, 7.26], [-2.9, 5.53, 7.5], [-1.45, 2.72, 8.07], [-2.9, 2.7, 9.09], [-2.9, 5.56, 9.31], [-1.45, 5.52, 10.28], [-2.9, 2.8, 10.97], [-1.45, 3.97, 11.06], [-1.45, 1.45, 11.17], [-2.9, 2.64, 12.92], [0.0, 0.11, 13.05], [-1.45, 1.28, 13.09], [-2.9, 4.16, 13.86], [-1.45, 4.11, 14.84], [-1.45, 1.41, 14.95], [-2.9, 1.36, 15.93], [-1.45, 4.23, 16.7], [-2.9, 5.41, 16.74], [0.0, 2.88, 16.87], [-1.45, 4.06, 18.62], [-1.45, 1.53, 18.75], [-2.9, 2.71, 18.79], [-1.45, 5.59, 19.56], [-2.9, 5.54, 20.54], [-2.9, 2.83, 20.65], [-1.45, 2.78, 21.63], [-2.9, 0.05, 22.4], [-1.45, 1.23, 22.44], [-1.45, 4.31, 22.57], [-2.9, 5.49, 24.32], [-0.01, 2.95, 24.47], [-1.46, 4.13, 24.49], [-2.9, 1.4, 25.29], [-1.46, 1.34, 26.28], [-1.47, 4.27, 26.34], [-5.8, 4.28, 27.26], [-1.42, 1.36, 28.18], [-0.02, 2.74, 28.17], [-5.76, 0.16, 28.19], [-4.35, 1.14, 7.24], [-4.35, 4.31, 7.26], [-5.81, 5.53, 7.5], [-4.35, 2.72, 8.07], [-5.81, 2.7, 9.09], [-5.8, 5.56, 9.31], [-4.35, 5.52, 10.28], [-5.8, 2.8, 10.97], [-4.35, 3.97, 11.06], [-4.35, 1.45, 11.17], [-5.81, 2.64, 12.92], [-2.9, 0.11, 13.05], [-4.35, 1.28, 13.09], [0.0, 4.16, 13.86], [-4.35, 4.11, 14.84], [-4.35, 1.41, 14.95], [0.0, 1.36, 15.93], [-4.35, 4.23, 16.7], [0.0, 5.41, 16.74], [-2.9, 2.88, 16.87], [-4.35, 4.06, 18.62], [-4.35, 1.53, 18.75], [0.0, 2.71, 18.79], [-4.35, 5.59, 19.56], [0.0, 5.54, 20.54], [0.0, 2.83, 20.65], [-4.35, 2.78, 21.63], [0.0, 0.05, 22.4], [-4.35, 1.23, 22.44], [-4.35, 4.31, 22.57], [-5.8, 5.49, 24.34], [-2.9, 2.94, 24.45], [-4.35, 4.12, 24.48], [-5.81, 1.4, 25.3], [-4.35, 1.37, 26.28], [-4.33, 4.24, 26.33], [-2.91, 4.15, 27.33], [-4.39, 1.49, 28.18], [-2.86, 2.61, 28.16], [-2.98, 0.01, 28.39], [-3.54, 2.54, 48.77], [-0.73, 1.44, 48.48], [-4.44, 0.51, 48.5], [-1.79, 3.12, 48.11], [-0.23, 4.37, 47.71], [-2.82, 4.88, 47.41], [-1.25, 0.38, 46.72], [-4.42, 3.18, 46.6], [-2.15, 2.2, 46.3], [-5.11, 1.01, 46.16], [-1.18, 5.27, 44.79], [-4.19, 4.12, 44.5], [-1.98, 3.18, 44.3], [-5.08, 0.34, 44.22], [-3.55, 1.52, 43.53], [-0.35, 1.97, 43.33], [-4.62, 3.15, 42.65], [-1.92, 0.33, 42.51], [-5.52, 4.98, 42.36], [-2.7, 3.82, 42.09], [-4.56, 2.47, 40.71], [-1.74, 1.31, 40.44], [-5.34, 0.35, 40.29], [-2.64, 3.14, 40.15], [-1.11, 4.32, 39.47], [-3.71, 4.78, 39.27], [-2.17, 0.34, 38.59], [-5.28, 3.14, 38.45], [-3.07, 2.17, 38.3], [-0.25, 1.01, 38.03], [-2.12, 5.28, 36.65], [-5.1, 4.12, 36.38], [-2.89, 3.16, 36.23], [-0.2, 0.34, 36.09], [-4.47, 1.52, 35.41], [-1.26, 1.97, 35.21], [-5.54, 3.15, 34.54], [-2.84, 0.29, 34.42], [-0.61, 5.0, 34.23], [-3.61, 3.79, 33.97], [-5.51, 2.47, 32.62], [-2.76, 1.24, 32.39], [-0.4, 0.39, 32.1], [-3.58, 3.05, 32.05], [-2.04, 4.25, 31.37], [-4.61, 4.63, 31.15], [-3.07, 0.23, 30.55], [-0.37, 3.16, 30.37], [-4.32, 1.75, 30.18], [-1.4, 1.21, 30.06]], "largest_force_eV_per_A": 0.053}, "run_times": ["structure search with the learned potential PET-MAD and D3 (130 atoms): 321 s on 16 vCPUs (AMD EPYC).", "r²SCAN+rVV10 potentials and edges of a bulk crystal in our DFT code, 2 runs (10 atoms): 5 to 6 s each on 16 vCPUs (AMD EPYC, Intel Xeon).", "HSE06 band edges of a bulk crystal in our DFT code, 2 runs (10 atoms): 25 to 27 s each on 16 vCPUs (Intel Xeon).", "r²SCAN+rVV10 relaxation of a slab in our DFT code, 3 runs (50 to 130 atoms): 77 to 261 s each on 16 vCPUs (Intel Xeon).", "r²SCAN+rVV10 single point of a slab in our DFT code, 3 runs (50 to 130 atoms): 32 to 132 s each on 16 vCPUs (Intel Xeon)."]}